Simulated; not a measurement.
{"formula": "MgGa4S7", "space_group": "Pmn2_1", "property": "orbital make-up of the electronic states", "method": {"name": "r²SCAN, with Löwdin's projections of the states", "program": "our DFT code", "known_error": "In our tests on 61 crystals, our DFT code and VASP agreed within 0.05 eV on a centre and 1 point on a share nine times in ten, but another choice of orbitals often changes a share by 10 to 60% of itself, and typically moves a centre by 0.1 eV, or by 0.3 for an early metal's d and 0.7 for a metal's p."}, "notes": ["Our DFT code projects the states on free atoms' orbitals, made orthogonal by Löwdin's method, and our own script averages over energy, so counts and shares are approximate.", "A shell's centre is the mean energy of the middle 80% of its filled states, over all its element's atoms, and its marks are the means around their 10% and 90% points. Its count includes its share of the bonds, so a formally empty shell has one too.", "Energies are from the valence-band top, and states are counted down to −17 eV. A shell may have gaps between its marks, so its centre is a mean and needn't be a level. Weight in a distant band can pull a mark far out, and the centre too.", "The shares of the highest filled and the lowest empty state are means over any states that are degenerate with them. Those within 0.3 eV can differ, since a flatter band nearby can outweigh that state.", "The rest of the states lies in shells that aren't named, such as most elements' outer s, or in no orbital, as between the atoms. At the lowest empty state it is so large that the named shells are a poor description. Most metals' empty p shells aren't projected on, so their neighbours' counts and shares take in part of that weight.", "The remaining notes are on the crystal's structure and ground state.", "The gap in r²SCAN is typically 20 to 30% too narrow, by our tests."], "values": {"filled_shells": {"Ga 4s": {"electrons_per_atom": 1.0, "centre_eV": -7.28, "lower_mark_eV": -13.1, "upper_mark_eV": -3.9}, "Ga 4p": {"electrons_per_atom": 1.7, "centre_eV": null, "lower_mark_eV": null, "upper_mark_eV": -1.5}, "S 3p": {"electrons_per_atom": 4.7, "centre_eV": -2.08, "lower_mark_eV": -5.2, "upper_mark_eV": -0.5}}, "shares_within_0.3_eV_of_the_valence_band_top_percent": {"S 3p": 94, "Ga 4p": 2, "the rest": 3}, "shares_within_0.3_eV_of_the_conduction_band_bottom_percent": {"Ga 4s": 33, "S 3p": 23, "Ga 4p": 7, "the rest": 37}, "shares_of_the_highest_filled_state_percent": {"S 3p": 94, "Ga 4p": 2, "the rest": 4}, "shares_of_the_lowest_empty_state_percent": {"Ga 4s": 34, "S 3p": 20, "Ga 4p": 5, "the rest": 41}}, "structure": {"cell": {"a": 14.984, "b": 6.208, "c": 6.127}, "sites": [["Mg", "2a", 0, 0.0509, 0], ["Ga", "4b", 0.1203, 0.6382, 0.1337], ["Ga", "4b", 0.2461, 0.8497, 0.6443], ["S", "2a", 0, 0.7892, 0.2967], ["S", "4b", 0.1118, 0.757, 0.7839], ["S", "4b", 0.1168, 0.2844, 0.2194], ["S", "4b", 0.2479, 0.7963, 0.2663]], "relaxed_in": "r²SCAN", "starting_structure": "a guess, made by putting other elements into another crystal's structure, and relaxing or resizing it with learned potentials"}, "ground_state": {"method": "r²SCAN", "program": "our DFT code", "energy_above_hull_meV_per_atom": 79, "magnetic_order": "none"}, "notes_on_the_results": {"notes": ["Part of Ga 4p lies far down, among the s bands, which pull its lower mark down to −12.6 eV, and can pull its centre too, which comes out at −5.83 eV, so neither is given as a value."]}, "run_times": {"this_property": ["Our DFT code, r²SCAN single point with density of states (24 atoms, 48 k-points, 324-point k-mesh for the density of states): 1.7 min on 16 vCPUs (AMD EPYC)."]}}